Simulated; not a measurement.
{"formula": "Li7B18Cl", "space_group": "Amm2", "property": "orbital make-up of the electronic states", "method": {"name": "r²SCAN, with Löwdin's projections of the states", "program": "our DFT code", "known_error": "In our tests on 61 crystals, our DFT code and VASP agreed within 0.05 eV on a centre and 1 point on a share nine times in ten, but another choice of orbitals often changes a share by 10 to 60% of itself, and typically moves a centre by 0.1 eV, or by 0.3 for an early metal's d and 0.7 for a metal's p."}, "notes": ["Our DFT code projects the states on free atoms' orbitals, made orthogonal by Löwdin's method, and our own script averages over energy, so counts and shares are approximate.", "A shell's centre is the mean energy of the middle 80% of its filled states, over all its element's atoms, and its marks are the means around their 10% and 90% points. Its count includes its share of the bonds, so a formally empty shell has one too.", "Energies are from the valence-band top, and states are counted down to −17 eV. A shell may have gaps between its marks, so its centre is a mean and needn't be a level. Weight in a distant band can pull a mark far out, and the centre too.", "The shares of the highest filled and the lowest empty state are means over any states that are degenerate with them. Those within 0.3 eV can differ, since a flatter band nearby can outweigh that state.", "The rest of the states lies in shells that aren't named, such as most elements' outer s, or in no orbital, as between the atoms. Most metals' empty p shells aren't projected on, so their neighbours' counts and shares take in part of that weight.", "The remaining notes are on the crystal's structure and ground state.", "The gap in r²SCAN is typically 20 to 30% too narrow, by our tests."], "structure": {"cell": {"a": 4.165, "b": 8.235, "c": 14.318}, "sites": [["Li", "2a", 0, 0, 0], ["Li", "2a", 0, 0, 0.4084], ["Li", "2b", 0.5, 0, 0.6351], ["Li", "4d", 0, 0.2251, 0.815], ["Li", "4d", 0, 0.2335, 0.1239], ["B", "4c", 0.2037, 0, 0.2165], ["B", "4e", 0.5, 0.1035, 0.4899], ["B", "4e", 0.5, 0.1036, 0.9417], ["B", "4e", 0.5, 0.108, 0.1552], ["B", "4e", 0.5, 0.1076, 0.2782], ["B", "4e", 0.5, 0.2093, 0.3823], ["B", "4e", 0.5, 0.2126, 0.051], ["B", "8f", 0.2057, 0.25, 0.4662], ["Cl", "2a", 0, 0, 0.7096]], "relaxed_in": "r²SCAN", "starting_structure": "a guess, made by putting other elements into another crystal's structure, and relaxing or resizing it with learned potentials"}, "values": {"filled_shells": {"B 2p": {"electrons_per_atom": 2.6, "centre_eV": null, "lower_mark_eV": null, "upper_mark_eV": -1.4}, "Cl 3p": {"electrons_per_atom": 5.7, "centre_eV": -5.88, "lower_mark_eV": -6.2, "upper_mark_eV": -5.2}}, "shares_within_0.3_eV_of_the_valence_band_top_percent": {"B 2p": 99, "the rest": 1}, "shares_within_0.3_eV_of_the_conduction_band_bottom_percent": {"B 2p": 85, "the rest": 15}, "shares_of_the_highest_filled_state_percent": {"B 2p": 99, "the rest": 1}, "shares_of_the_lowest_empty_state_percent": {"B 2p": 86, "the rest": 14}}, "ground_state": {"method": "r²SCAN", "program": "our DFT code", "energy_above_hull_meV_per_atom": 0, "magnetic_order": "none"}, "notes_on_the_results": {"notes": ["Part of B 2p lies far down, among the s bands, which pull its lower mark down to −10.6 eV, and can pull its centre too, which comes out at −4.48 eV, so neither is given as a value."]}, "run_times": {"this_property": ["Our DFT code, r²SCAN single point with density of states (26 atoms, 96 k-points, 832-point k-mesh for the density of states): 38 s on 16 vCPUs (Intel Xeon)."]}}